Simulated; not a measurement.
{"material": "I-43d Bi₄Ge₃O₁₂(100) on F-43m BP(100)", "family": "junctions of semiconductors and insulators", "design": {"substrate": "BP", "film": "Bi4Ge3O12", "fit": 1}, "method": "One abrupt interface between two stoichiometric slabs in vacuum, at 0 K, with the film strained to the substrate. Indices are on the axes of each space group's standard setting. Each crystal was relaxed beforehand in r²SCAN+rVV10 in VASP. The learned potential PET-MAD ranked its faces and endings, and with D3 chose the arrangement, and but for magnetic metals and some other magnets set the film's thinning and inner displacements and each slab's far face, which DFT holds as they are. r²SCAN+rVV10 in our DFT code (PAW, 480 eV, dipole correction) relaxed up to 6 Å on each side of the interface, and the same atoms of each slab alone, for up to three pairs of endings. The values are those of the pair with the highest work of separation less the cost of its two cuts, which is the potential's less what the bare slabs gain in DFT. That pair's bare substrate is then looked up in a table, made once beforehand, of the slabs that this library's calculations relaxed for the same cut of that face. The lowest in the same cell and on the same k-mesh is taken, unless one on another mesh, or in a smaller cell that tiles this one, is clearly lower. Any with more paired anions is passed over. The table's slab is run as it stands, in this cell and on this k-mesh, and here it's 0.14 J/m² lower than the search's own. So the work of separation, the substrate's bare levels and the dipole are that slab's. The field that carries the joined cell's band edges to the interface is still fitted with the search's own slab. That pair's bare film is then compared, by its shape, with a table, made once beforehand, of the substrates that this library's calculations relaxed for the same cut of its face. Here the most like of them lies clearly above the lowest in a cell that tiles this one, of those with no more paired anions. So the film is also started from that lowest slab, strained to fit, and relaxed and run in the same way as the search's. It ends 0.10 J/m² lower, so the work of separation, the film's bare levels and the dipole are that film's. The field that carries the film's band edges to the interface in the joined cell is still fitted with the search's own film. Band edges are those of the unstrained bulk crystals in HSE06, plus any spin–orbit shift, lined up by the atoms' potentials in each slab's middle, and followed to the interface along any field there. The spin–orbit shifts of Bi₄Ge₃O₁₂ are HSE06's own, on that build. They're how far the whole zone's edges move, against the mean potential, when the coupling is turned on.", "check_against_measurements": {"summary": "The valence offsets were compared with published measurements on 103 pairs, whatever face was measured, and the conduction offsets on 40, many of them derived from measured gaps. They were 0.91 and 0.93 eV off (root mean square). Half of the valence offsets were within 0.38 eV, but 19 missed by over 1 eV, and the worst by 3.9 eV. Sorted afterwards, those with a face that is said to be made neutral by a partly filled plane, or with a warning of a field, did no better than predicting no change, and those with a gap of over 6 eV were about 1.2 eV off. The work and the dipole are unchecked. About a fifth of the library was added after this comparison: most of its magnets, ordered alloys and semimetals, every crystal of over 24 atoms, and those with Pr, Nd or a noble gas.", "properties": {"valence offset": {"bar": "missed, with a mean error in a change of 0.92 eV, against a bar of 0.35 and 1.76 for predicting no change", "least_change_taken_as_resolved": "0.95 eV"}, "conduction offset": {"bar": "missed, with a mean error in a change of 0.70 eV, against a bar of 0.35 and 1.42 for predicting no change", "least_change_taken_as_resolved": "0.95 eV"}}}, "known_limit": "Our DFT code often warns that a k-mesh, which is shifted off Γ, lacks the crystal's symmetry. For 107 bulk crystals with that warning, the HSE06 gaps were within 0.1 eV of VASP's. Its effect on the slabs is untested.", "warnings": ["Only those faces of Bi₄Ge₃O₁₂ that have small cells were tried, so it may have one of lower energy.", "Nothing tests how far the two crystals would react in time, or whether this interface could be grown. Other faces, endings or oxygen contents can give very different values."], "caution": "Some of these results are doubtful; see the notes after them.", "substrate": {"formula": "BP", "space_group": "F-43m", "lattice_lengths_A": [4.527, 4.527, 4.527], "face": "(100)", "cells_in_the_ending": 2, "outer_planes_before_relaxing": "B, P₂ at 1.1 Å, B₂ at 2.3 Å", "on_the_relaxed_bare_face": "each element's outermost atom lies at a depth of 0.0 Å for B and 0.5 Å for P", "hse06_gap_eV": 1.95, "r2scan_rvv10_gap_without_spin_orbit_coupling_eV": 1.38, "spin_orbit_coupling_included": false, "bare_ionisation_energy_eV": null, "bare_electron_affinity_eV": null}, "film": {"formula": "Bi4Ge3O12", "space_group": "I-43d", "lattice_lengths_A": [10.468, 10.468, 10.468], "face": "(100)", "cells_in_the_ending": 1, "outer_planes_before_relaxing": "O, Ge at 1.3 Å, O₂ at 1.7 Å, Bi₂O₂ at 2.1 Å (the cut goes through a plane of GeO₄, and leaves it partly filled, with O)", "on_the_relaxed_bare_face": "each element's outermost atom lies at a depth of 0.0 Å for O, 0.4 Å for Bi and 0.8 Å for Ge", "note": "The lattice lengths are the unstrained crystal's, and the bare levels the strained film's.", "hse06_gap_eV": 4.44, "r2scan_rvv10_gap_without_spin_orbit_coupling_eV": 4.15, "spin_orbit_coupling_included": true, "bare_ionisation_energy_eV": 7.16, "bare_electron_affinity_eV": 2.72}, "fit": "1 cell of Bi₄Ge₃O₁₂(100) on 10 of BP(100), with [001] along [02-1], in 102.5 Å² and 333 atoms; the film is strained by −3.3% and −3.3% in the plane and +2.0% along its normal", "values": {"valence_offset_eV": -2.67, "conduction_offset_eV": -0.18, "work_of_separation_J_per_m2": null, "shortest_distance_across_A": 1.33, "interface_dipole_eV": null, "alignment": "staggered (type II), with the lower conduction edge in Bi₄Ge₃O₁₂ and the higher valence edge in BP"}, "standard_errors": {}, "definitions": {"valence_offset_eV": "The film's valence edge less the substrate's.", "conduction_offset_eV": "The film's conduction edge less the substrate's.", "work_of_separation_J_per_m2": "The energy to part the interface into two relaxed slabs, with the film still strained.", "shortest_distance_across_A": "The shortest distance between an atom of the substrate and one of the film.", "interface_dipole_eV": "How far joining raises the film's levels against the substrate's, from where a common vacuum level puts them."}, "search": ["BP(100) is made neutral by a partly filled outer plane, and ends, before relaxing and in 2 cells of its face, in B, P₂ at 1.1 Å, B₂ at 2.3 Å", "Bi₄Ge₃O₁₂ ends, before relaxing and in one cell of its face, in O, Ge at 1.3 Å, O₂ at 1.7 Å, Bi₂O₂ at 2.1 Å (the cut goes through a plane of GeO₄, and leaves it partly filled, with O)"], "other_endings": null, "bonding": "shortest distance across 1.33 Å (O–B, the film's atom first); contacts within 1.17 times their covalent radii and 0.7 Å of both atoms' shortest: O–B 2.9 per nm² at 1.33–1.35 Å, Bi–B 1.0 per nm² at 2.32 Å, Ge–P 1.0 per nm² at 2.36 Å, Bi–P 1.0 per nm² at 2.92 Å", "structure": {"cell_A": [[-3.201, 9.603, 0.0], [-9.603, -3.201, 0.0], [0.0, 0.0, 56.0]], "symbols": "B P P B B P P B B P P B B P P B B P P B B P P B B P P B B P P B B P P B B P P B B P P B B P P B B P P B B P P B B P P B B P P B B P P B B P P B B P P B B P P B B P P B B P P B B P P B B P P B B P P B B P P B B P P B B P P B B P P B B P P B B P P B B P P B B P P B B P P B B P P B B P P B B P P B B P P B B P P B B P P B B P P B B P P B B P P B B P P B B P P B B P P B B P P B B P P B B P P B B P P B O Ge O O O O Bi Bi Ge O O O Bi Bi O O O O Ge Ge O O O O Bi Bi Ge O O O O Bi Bi O O O O Ge Ge O O O O Bi Bi Ge O O O O Bi Bi O O O O Ge Ge O O O O Bi Bi Ge O O O O Bi Bi O O O O Ge Ge O O O O Bi Bi Ge O O O O Bi Bi O O O O Ge Ge O O O O Bi Bi Ge O O O O Bi Bi O O O O Ge Ge O O O O Bi Bi Ge O O O Bi Bi O O O O Ge O", "substrate_atoms": 200, "positions_from_the_learned_potential_A": [[-6.41, -0.0, 6.55], [-6.4, 4.65, 6.83], [-6.4, 1.74, 6.83], [-8.0, 4.8, 8.02], [-8.0, 1.6, 8.02], [-8.0, 3.2, 9.17], [-4.8, 3.2, 9.17], [-6.4, -0.0, 10.29], [-6.4, 3.2, 10.29], [-6.4, 4.8, 11.42], [-6.4, 1.6, 11.42], [-8.0, 4.8, 12.55], [-8.0, 1.6, 12.55], [-8.0, 3.2, 13.69], [-4.8, 3.2, 13.69], [-9.6, 3.2, 14.82], [-6.4, 3.2, 14.82], [-6.4, 4.8, 15.95], [-6.4, 1.6, 15.95], [-4.8, 1.6, 17.08], [-8.0, 1.6, 17.08], [-8.0, 3.2, 18.21], [-4.8, 3.2, 18.21], [-6.4, -0.0, 19.34], [-6.4, 3.2, 19.34], [-6.4, 4.8, 20.48], [-6.4, 1.6, 20.48], [-8.0, 4.8, 21.61], [-8.0, 1.6, 21.61], [-8.0, 3.21, 22.73], [-4.82, 3.2, 22.77], [-6.41, 0.02, 23.86], [-6.43, 3.21, 23.9], [-6.43, 4.82, 25.06], [-6.44, 1.6, 25.03], [-4.89, 1.6, 26.2], [-4.79, 4.76, 26.16], [-8.01, 3.19, 27.29], [-4.77, 3.19, 27.32], [-6.4, 3.3, 28.43], [-9.61, 3.2, 6.55], [-6.4, -1.75, 6.83], [-9.6, 4.94, 6.83], [-8.0, -1.6, 8.02], [-11.2, 4.8, 8.02], [-11.2, 6.4, 9.17], [-8.0, 6.4, 9.17], [-9.6, 3.2, 10.29], [-9.6, 6.4, 10.29], [-6.4, -1.6, 11.42], [-9.6, 4.8, 11.42], [-8.0, -1.6, 12.55], [-11.2, 4.8, 12.55], [-11.2, 6.4, 13.69], [-8.0, 6.4, 13.69], [0.0, 0.0, 14.82], [-9.6, 6.4, 14.82], [-6.4, -1.6, 15.95], [-9.6, 4.8, 15.95], [-8.0, 4.8, 17.08], [-11.2, 4.8, 17.08], [-11.2, 6.4, 18.21], [-8.0, 6.4, 18.21], [-9.6, 3.2, 19.34], [-9.6, 6.4, 19.34], [-6.4, -1.6, 20.48], [-9.6, 4.8, 20.48], [-8.0, -1.6, 21.61], [-11.2, 4.8, 21.61], [-11.2, 6.4, 22.72], [-7.99, 6.41, 22.74], [-9.62, 3.21, 23.83], [-9.6, 6.4, 23.85], [-6.41, -1.59, 24.96], [-9.62, 4.79, 24.97], [-8.08, 4.79, 26.18], [-8.02, 7.99, 26.15], [-11.47, 6.43, 27.1], [-8.27, 6.44, 27.27], [-9.95, 6.96, 28.2], [-3.21, 9.6, 6.55], [-9.6, 1.45, 6.83], [-9.6, -1.46, 6.83], [-1.6, 4.8, 8.02], [-1.6, 1.6, 8.02], [-1.6, 3.2, 9.17], [-8.0, -0.0, 9.17], [-12.8, 6.4, 10.29], [-9.6, 0.0, 10.29], [-9.6, 1.6, 11.42], [-9.6, -1.6, 11.42], [-11.2, 1.6, 12.55], [-1.6, 1.6, 12.55], [-1.6, 3.2, 13.69], [-8.0, -0.0, 13.69], [-3.2, 3.2, 14.82], [-9.6, -0.0, 14.82], [-9.6, 1.6, 15.95], [-9.6, -1.6, 15.95], [-8.0, -1.6, 17.08], [-1.6, 1.6, 17.08], [-1.6, 3.2, 18.21], [-8.0, -0.0, 18.21], [-0.0, 0.0, 19.34], [-9.6, 0.0, 19.34], [-9.6, 1.6, 20.48], [-9.6, -1.6, 20.48], [-1.6, 4.8, 21.61], [-1.6, 1.6, 21.61], [-1.63, 3.2, 22.73], [-8.0, 0.01, 22.72], [-3.21, 9.58, 23.83], [-9.62, 0.03, 23.8], [-9.58, 1.62, 24.95], [-9.6, -1.58, 24.87], [-8.05, -1.53, 26.04], [-8.05, 1.54, 26.18], [-10.49, -0.01, 27.21], [-6.96, -0.69, 28.07], [-8.4, 0.02, 26.97], [-3.21, 3.2, 6.55], [-3.2, 7.85, 6.83], [-3.2, 4.94, 6.83], [-4.8, 8.0, 8.02], [-4.8, 4.8, 8.02], [-4.8, 6.4, 9.17], [-11.21, 3.2, 9.17], [-3.2, 3.2, 10.29], [-3.2, 6.4, 10.29], [-3.2, 8.0, 11.42], [-3.2, 4.8, 11.42], [-4.8, 8.0, 12.55], [-4.8, 4.8, 12.55], [-4.8, 6.4, 13.69], [-11.2, 3.2, 13.69], [-6.4, 6.4, 14.82], [-3.2, 6.4, 14.82], [-3.2, 8.0, 15.95], [-3.2, 4.8, 15.95], [-1.6, 4.8, 17.08], [-4.8, 4.8, 17.08], [-4.8, 6.4, 18.21], [-11.2, 3.2, 18.21], [-3.2, 3.2, 19.34], [-3.2, 6.4, 19.34], [-3.2, 8.0, 20.48], [-3.2, 4.8, 20.48], [-4.8, 8.0, 21.61], [-4.8, 4.8, 21.61], [-4.8, 6.39, 22.75], [-11.22, 3.19, 22.72], [-3.21, 3.17, 23.91], [-3.19, 6.34, 23.87], [-3.2, 7.95, 24.93], [-3.17, 4.74, 25.05], [-11.11, 1.57, 26.16], [-11.23, 4.78, 26.08], [-4.91, 6.36, 27.35], [-10.99, 3.21, 27.31], [-3.15, 6.35, 27.54], [-6.41, 6.4, 6.55], [-3.2, 1.45, 6.83], [-6.4, 8.14, 6.83], [-4.8, 1.6, 8.02], [-4.8, -1.6, 8.02], [-4.8, -0.0, 9.17], [-1.6, -0.0, 9.17], [-6.4, 6.4, 10.29], [-3.2, 0.0, 10.29], [-3.2, 1.6, 11.42], [-6.4, 8.0, 11.42], [-4.8, 1.6, 12.55], [-8.0, 8.0, 12.55], [-4.8, 0.0, 13.69], [-1.6, 0.0, 13.69], [-6.4, -0.0, 14.82], [-3.2, 0.0, 14.82], [-3.2, 1.6, 15.95], [-6.4, 8.0, 15.95], [-4.8, 8.0, 17.08], [-8.0, 8.0, 17.08], [-4.8, 0.0, 18.21], [-1.6, 0.0, 18.21], [-6.4, 6.4, 19.34], [-3.2, 0.0, 19.34], [-3.2, 1.6, 20.48], [-6.4, 8.0, 20.48], [-4.8, 1.6, 21.61], [-8.0, 8.0, 21.61], [-4.79, 0.01, 22.75], [-1.62, -0.01, 22.73], [-6.4, 6.41, 23.9], [-3.19, 0.0, 23.92], [-3.2, 1.58, 25.11], [-6.4, 8.01, 25.06], [-4.74, 7.98, 26.14], [-1.47, 1.59, 26.16], [-4.99, -0.05, 27.32], [-1.11, -0.03, 27.2], [-2.09, -0.01, 28.91], [-3.26, 6.13, 49.45], [-3.23, 6.22, 47.81], [-10.96, 2.87, 47.14], [-8.38, 0.96, 47.68], [-4.84, 2.26, 46.85], [-4.19, 5.01, 46.9], [-2.94, 3.0, 47.13], [-6.22, 3.98, 47.13], [-9.46, 1.94, 46.75], [-3.43, 7.63, 46.72], [-6.92, 6.01, 46.6], [-2.12, 1.12, 46.53], [-11.12, 4.96, 45.95], [-7.75, -0.66, 46.08], [-9.47, 7.36, 46.42], [-8.94, -2.59, 46.0], [-10.09, 0.67, 45.69], [-8.44, 3.17, 45.96], [-0.94, 0.85, 45.31], [-8.14, 6.64, 45.56], [-3.04, 3.26, 44.94], [-5.98, 4.06, 44.96], [-1.82, -0.36, 44.39], [-7.19, 7.73, 44.53], [-4.15, 0.31, 44.5], [-4.91, 7.09, 44.59], [-4.51, 3.68, 44.08], [-10.08, -1.31, 43.97], [-8.81, 5.54, 44.31], [-2.74, 7.81, 44.1], [-6.34, -0.24, 44.16], [-8.03, 3.5, 43.82], [-10.74, 0.74, 43.62], [-10.19, 3.19, 43.7], [-8.58, 1.11, 43.42], [-4.82, 2.24, 43.14], [-4.17, 5.12, 43.16], [-7.32, 0.12, 42.74], [-11.33, 4.1, 42.74], [-3.98, -0.14, 42.37], [-5.0, 7.52, 42.37], [-10.87, 5.59, 41.97], [-7.72, -1.4, 41.97], [-8.99, 6.68, 41.87], [-9.59, -2.49, 41.87], [-6.09, 8.49, 41.42], [-6.71, 1.05, 41.41], [-2.27, 6.33, 41.41], [-10.33, -0.49, 41.43], [-8.26, 4.67, 41.43], [-4.71, 1.79, 40.97], [-4.27, 5.59, 40.97], [-3.18, 3.72, 40.87], [-5.8, 3.67, 40.87], [-7.07, 7.4, 40.47], [-1.92, -0.01, 40.47], [-7.29, 4.1, 40.09], [-1.69, 3.28, 40.08], [-9.46, 6.55, 39.7], [-9.12, -2.37, 39.7], [-8.25, 2.87, 39.31], [-10.34, 1.32, 39.31], [-10.61, 3.48, 39.21], [-7.97, 0.7, 39.21], [-10.89, 6.9, 38.75], [-6.83, 5.14, 38.75], [-2.15, 2.25, 38.75], [-5.94, 1.36, 38.75], [-3.05, 6.03, 38.76], [-1.5, 0.21, 38.3], [-7.48, 7.17, 38.3], [-3.66, -0.06, 38.19], [-5.32, 7.45, 38.19], [-11.24, 5.46, 37.81], [-7.35, -1.28, 37.81], [-4.08, 6.49, 37.42], [-4.9, 0.89, 37.42], [-10.38, 3.07, 37.04], [-8.2, 1.11, 37.04], [-4.46, 2.39, 36.63], [-4.52, 5.0, 36.63], [-2.59, 3.48, 36.53], [-6.39, 3.91, 36.54], [-9.29, 2.09, 36.08], [-3.51, 7.46, 36.07], [-5.47, -0.07, 36.07], [-7.12, 5.91, 36.1], [-1.85, 1.47, 36.1], [-11.11, 4.99, 35.63], [-7.47, -0.81, 35.63], [-9.58, 6.92, 35.54], [-9.0, -2.73, 35.54], [-10.28, 1.04, 35.09], [-8.34, 3.17, 35.1], [-0.9, 0.87, 34.79], [-8.1, 6.48, 34.73], [-3.07, 3.24, 34.35], [-5.94, 4.0, 34.35], [-1.84, -0.37, 34.02], [-7.13, 7.75, 34.02], [-4.22, 0.3, 33.97], [-4.76, 7.1, 33.94], [-4.5, 3.64, 33.46], [-10.12, -1.32, 33.39], [-8.58, 5.42, 33.46], [-2.78, 7.88, 33.3], [-6.25, -0.19, 33.54], [-7.93, 3.47, 33.0], [-10.66, 0.87, 32.91], [-10.14, 3.16, 32.7], [-8.51, 1.08, 32.87], [-5.01, 2.34, 32.41], [-4.05, 5.08, 32.57], [-7.29, 0.03, 32.15], [-11.41, 4.11, 31.96], [-3.83, 0.0, 31.71], [-5.13, 7.37, 31.72], [-10.96, 5.56, 31.1], [-7.75, -1.62, 31.85], [-9.12, 5.59, 29.89], [-9.56, -2.42, 31.53], [-6.55, 8.09, 30.99], [-6.7, 0.72, 30.68], [-2.43, 6.31, 30.67], [-10.03, -0.4, 30.66], [-4.83, 1.64, 30.37], [-4.3, 5.47, 30.47], [-3.1, 3.58, 30.26], [-6.31, 3.43, 29.74], [-7.82, 6.97, 30.81], [-5.78, 8.44, 29.38], [-1.7, 2.92, 29.44], [-2.21, 1.16, 29.56]], "relaxed_positions_A": [[-6.41, -0.0, 6.55], [-6.4, 4.65, 6.83], [-6.4, 1.74, 6.83], [-8.0, 4.8, 8.02], [-8.0, 1.6, 8.02], [-8.0, 3.2, 9.17], [-4.8, 3.2, 9.17], [-6.4, -0.0, 10.29], [-6.4, 3.2, 10.29], [-6.4, 4.8, 11.42], [-6.4, 1.6, 11.42], [-8.0, 4.8, 12.55], [-8.0, 1.6, 12.55], [-8.0, 3.2, 13.69], [-4.8, 3.2, 13.69], [-9.6, 3.2, 14.82], [-6.4, 3.2, 14.82], [-6.4, 4.8, 15.95], [-6.4, 1.6, 15.95], [-4.8, 1.6, 17.08], [-8.0, 1.6, 17.08], [-8.0, 3.2, 18.21], [-4.8, 3.2, 18.21], [-6.4, 0.0, 19.34], [-6.4, 3.2, 19.34], [-6.4, 4.8, 20.48], [-6.4, 1.6, 20.48], [-8.0, 4.8, 21.61], [-8.0, 1.6, 21.61], [-8.01, 3.21, 22.74], [-4.82, 3.19, 22.77], [-6.41, 0.02, 23.87], [-6.43, 3.2, 23.9], [-6.44, 4.8, 25.05], [-6.44, 1.6, 25.05], [-4.87, 1.6, 26.2], [-4.81, 4.75, 26.14], [-8.09, 3.21, 27.42], [-4.67, 3.2, 27.34], [-6.37, 3.31, 28.36], [-9.61, 3.2, 6.55], [-6.4, -1.75, 6.83], [-9.6, 4.94, 6.83], [-8.0, -1.6, 8.02], [-11.2, 4.8, 8.02], [-11.2, 6.4, 9.17], [-8.0, 6.4, 9.17], [-9.6, 3.2, 10.29], [-9.6, 6.4, 10.29], [-6.4, -1.6, 11.42], [-9.6, 4.8, 11.42], [-8.0, -1.6, 12.55], [-11.2, 4.8, 12.55], [-11.2, 6.4, 13.69], [-8.0, 6.4, 13.69], [0.0, 0.0, 14.82], [-9.6, 6.4, 14.82], [-6.4, -1.6, 15.95], [-9.6, 4.8, 15.95], [-8.0, 4.8, 17.08], [-11.2, 4.8, 17.08], [-11.2, 6.4, 18.21], [-8.0, 6.4, 18.21], [-9.6, 3.2, 19.34], [-9.6, 6.4, 19.34], [-6.4, -1.6, 20.48], [-9.6, 4.8, 20.48], [-8.0, -1.6, 21.61], [-11.2, 4.8, 21.61], [-11.19, 6.4, 22.73], [-8.0, 6.4, 22.75], [-9.62, 3.23, 23.85], [-9.6, 6.4, 23.87], [-6.39, -1.59, 24.97], [-9.61, 4.8, 25.01], [-8.06, 4.79, 26.21], [-8.01, 7.99, 26.15], [-11.43, 6.4, 27.1], [-8.22, 6.43, 27.31], [-9.98, 6.95, 28.24], [-3.21, 9.6, 6.55], [-9.6, 1.45, 6.83], [-9.6, -1.46, 6.83], [-1.6, 4.8, 8.02], [-1.6, 1.6, 8.02], [-1.6, 3.2, 9.17], [-8.0, -0.0, 9.17], [-12.8, 6.4, 10.29], [-9.6, 0.0, 10.29], [-9.6, 1.6, 11.42], [-9.6, -1.6, 11.42], [-11.2, 1.6, 12.55], [-1.6, 1.6, 12.55], [-1.6, 3.2, 13.69], [-8.0, 0.0, 13.69], [-3.2, 3.2, 14.82], [-9.6, 0.0, 14.82], [-9.6, 1.6, 15.95], [-9.6, -1.6, 15.95], [-8.0, -1.6, 17.08], [-1.6, 1.6, 17.08], [-1.6, 3.2, 18.21], [-8.0, 0.0, 18.21], [0.0, 0.0, 19.34], [-9.6, 0.0, 19.34], [-9.6, 1.6, 20.48], [-9.6, -1.6, 20.48], [-1.6, 4.8, 21.61], [-1.6, 1.6, 21.61], [-1.62, 3.2, 22.74], [-7.99, 0.01, 22.73], [-3.19, 9.59, 23.85], [-9.61, 0.05, 23.83], [-9.58, 1.66, 24.98], [-9.59, -1.55, 24.91], [-8.01, -1.56, 26.07], [-8.05, 1.58, 26.2], [-10.54, 0.01, 27.2], [-7.02, -0.7, 27.91], [-8.47, 0.1, 27.01], [-3.21, 3.2, 6.55], [-3.2, 7.85, 6.83], [-3.2, 4.94, 6.83], [-4.8, 8.0, 8.02], [-4.8, 4.8, 8.02], [-4.8, 6.4, 9.17], [-11.21, 3.2, 9.17], [-3.2, 3.2, 10.29], [-3.2, 6.4, 10.29], [-3.2, 8.0, 11.42], [-3.2, 4.8, 11.42], [-4.8, 8.0, 12.55], [-4.8, 4.8, 12.55], [-4.8, 6.4, 13.69], [-11.2, 3.2, 13.69], [-6.4, 6.4, 14.82], [-3.2, 6.4, 14.82], [-3.2, 8.0, 15.95], [-3.2, 4.8, 15.95], [-1.6, 4.8, 17.08], [-4.8, 4.8, 17.08], [-4.8, 6.4, 18.21], [-11.2, 3.2, 18.21], [-3.2, 3.2, 19.34], [-3.2, 6.4, 19.34], [-3.2, 8.0, 20.48], [-3.2, 4.8, 20.48], [-4.8, 8.0, 21.61], [-4.8, 4.8, 21.61], [-4.81, 6.39, 22.75], [-11.21, 3.2, 22.72], [-3.2, 3.17, 23.91], [-3.19, 6.35, 23.86], [-3.19, 7.95, 24.95], [-3.18, 4.76, 25.04], [-11.14, 1.6, 26.16], [-11.24, 4.77, 26.09], [-5.09, 6.37, 27.35], [-11.14, 3.2, 27.36], [-3.32, 6.33, 27.45], [-6.41, 6.4, 6.55], [-3.2, 1.45, 6.83], [-6.4, 8.14, 6.83], [-4.8, 1.6, 8.02], [-4.8, -1.6, 8.02], [-4.8, -0.0, 9.17], [-1.6, -0.0, 9.17], [-6.4, 6.4, 10.29], [-3.2, 0.0, 10.29], [-3.2, 1.6, 11.42], [-6.4, 8.0, 11.42], [-4.8, 1.6, 12.55], [-8.0, 8.0, 12.55], [-4.8, 0.0, 13.69], [-1.6, 0.0, 13.69], [-6.4, 0.0, 14.82], [-3.2, 0.0, 14.82], [-3.2, 1.6, 15.95], [-6.4, 8.0, 15.95], [-4.8, 8.0, 17.08], [-8.0, 8.0, 17.08], [-4.8, 0.0, 18.21], [-1.6, 0.0, 18.21], [-6.4, 6.4, 19.34], [-3.2, 0.0, 19.34], [-3.2, 1.6, 20.48], [-6.4, 8.0, 20.48], [-4.8, 1.6, 21.61], [-8.0, 8.0, 21.61], [-4.8, 0.01, 22.75], [-1.6, 0.0, 22.74], [-6.4, 6.4, 23.9], [-3.19, 0.01, 23.91], [-3.2, 1.57, 25.1], [-6.4, 8.01, 25.04], [-4.75, 7.98, 26.13], [-1.48, 1.61, 26.17], [-4.99, -0.04, 27.33], [-1.14, -0.03, 27.18], [-2.06, 0.01, 28.89], [-3.29, 6.13, 49.41], [-3.25, 6.22, 47.77], [-10.98, 2.87, 47.1], [-8.4, 0.96, 47.64], [-4.86, 2.25, 46.81], [-4.21, 5.0, 46.86], [-2.96, 2.99, 47.08], [-6.24, 3.97, 47.08], [-9.48, 1.94, 46.71], [-3.45, 7.63, 46.68], [-6.94, 6.01, 46.56], [-2.14, 1.12, 46.49], [-11.14, 4.96, 45.91], [-7.77, -0.66, 46.04], [-9.49, 7.35, 46.38], [-8.96, -2.6, 45.96], [-10.11, 0.67, 45.65], [-8.46, 3.17, 45.92], [-0.96, 0.84, 45.27], [-8.16, 6.63, 45.52], [-3.06, 3.25, 44.9], [-6.0, 4.05, 44.92], [-1.84, -0.36, 44.35], [-7.21, 7.73, 44.49], [-4.17, 0.31, 44.46], [-4.93, 7.08, 44.55], [-4.53, 3.67, 44.04], [-10.1, -1.31, 43.93], [-8.83, 5.54, 44.27], [-2.76, 7.8, 44.06], [-6.36, -0.25, 44.12], [-8.05, 3.49, 43.78], [-10.76, 0.74, 43.58], [-10.21, 3.18, 43.66], [-8.6, 1.1, 43.38], [-4.84, 2.23, 43.1], [-4.19, 5.12, 43.11], [-7.34, 0.12, 42.7], [-11.35, 4.1, 42.7], [-4.0, -0.14, 42.33], [-5.02, 7.51, 42.33], [-10.89, 5.58, 41.93], [-7.74, -1.41, 41.93], [-9.01, 6.67, 41.83], [-9.61, -2.5, 41.83], [-6.11, 8.49, 41.38], [-6.73, 1.05, 41.37], [-2.29, 6.33, 41.37], [-10.35, -0.49, 41.39], [-8.28, 4.67, 41.39], [-4.73, 1.79, 40.93], [-4.29, 5.59, 40.93], [-3.2, 3.71, 40.83], [-5.82, 3.66, 40.83], [-7.09, 7.39, 40.43], [-1.94, -0.02, 40.43], [-7.31, 4.1, 40.05], [-1.71, 3.28, 40.04], [-9.48, 6.55, 39.66], [-9.14, -2.37, 39.66], [-8.27, 2.86, 39.27], [-10.36, 1.31, 39.27], [-10.63, 3.48, 39.17], [-7.99, 0.7, 39.17], [-10.91, 6.89, 38.71], [-6.85, 5.13, 38.71], [-2.17, 2.24, 38.71], [-5.96, 1.35, 38.71], [-3.07, 6.03, 38.72], [-1.52, 0.21, 38.26], [-7.5, 7.17, 38.25], [-3.68, -0.07, 38.15], [-5.34, 7.44, 38.15], [-11.26, 5.46, 37.77], [-7.37, -1.28, 37.76], [-4.1, 6.49, 37.38], [-4.92, 0.89, 37.38], [-10.4, 3.06, 37.0], [-8.22, 1.11, 36.99], [-4.48, 2.38, 36.59], [-4.54, 4.99, 36.59], [-2.61, 3.47, 36.49], [-6.41, 3.91, 36.5], [-9.31, 2.09, 36.04], [-3.53, 7.45, 36.03], [-5.49, -0.08, 36.03], [-7.14, 5.91, 36.05], [-1.87, 1.47, 36.06], [-11.13, 4.99, 35.59], [-7.49, -0.81, 35.59], [-9.6, 6.91, 35.49], [-9.02, -2.74, 35.49], [-10.31, 1.03, 35.06], [-8.36, 3.17, 35.06], [-0.92, 0.85, 34.74], [-8.12, 6.49, 34.68], [-3.08, 3.24, 34.34], [-5.96, 4.01, 34.34], [-1.85, -0.41, 34.01], [-7.16, 7.79, 34.01], [-4.2, 0.33, 33.93], [-4.83, 7.05, 33.92], [-4.51, 3.64, 33.44], [-10.14, -1.34, 33.35], [-8.53, 5.43, 33.38], [-2.84, 7.78, 33.32], [-6.23, -0.19, 33.51], [-7.94, 3.43, 32.95], [-10.65, 0.84, 32.85], [-10.14, 3.15, 32.68], [-8.51, 1.04, 32.87], [-5.07, 2.37, 32.39], [-4.04, 5.08, 32.56], [-7.27, 0.02, 32.11], [-11.43, 4.1, 31.96], [-3.59, 0.18, 31.79], [-5.37, 7.19, 31.76], [-10.99, 5.59, 31.2], [-7.75, -1.61, 31.81], [-9.04, 5.87, 30.06], [-9.56, -2.4, 31.46], [-6.56, 8.23, 31.02], [-6.7, 0.78, 30.68], [-2.48, 6.36, 30.66], [-10.0, -0.38, 30.63], [-4.84, 1.7, 30.33], [-4.3, 5.42, 30.44], [-3.02, 3.6, 30.36], [-6.28, 3.41, 29.68], [-8.15, 7.67, 30.74], [-5.66, 8.47, 29.46], [-1.69, 2.95, 29.42], [-2.21, 1.21, 29.49]], "largest_force_eV_per_A": 0.112}, "notes_on_the_results": {"warnings": ["Alone, the slab of BP has states deep in its gap, as a face that isn't fully reconstructed does. Its bare levels, the dipole and the work may therefore be far from a real surface's, and so may the line-up where the crystals hardly bond.", "Alone, the slab of Bi₄Ge₃O₁₂ has states deep in its gap, as a face that isn't fully reconstructed does. Its bare levels, the dipole and the work may therefore be far from a real surface's, and so may the line-up where the crystals hardly bond.", "The joined cell has rearranged, moving an atom of B in BP by 1.8 Å and an atom of O in Bi₄Ge₃O₁₂ by 1.8 Å, and another search could end elsewhere.", "The crystals have begun to react or mix, and the values include that. These atoms have lost at least half of their shortest bonds to their own crystal, and are bonded to the other: 1 B of BP (from P to O) and 1 O of Bi₄Ge₃O₁₂ (from Bi to B).", "Alone, the slab of BP has rearranged, moving an atom of B by 2.9 Å. Its bare levels are that slab's, and the work is measured against it.", "Alone, the slab of Bi₄Ge₃O₁₂ has rearranged, moving an atom of O by 3.0 Å. Its bare levels are that slab's, and the work is measured against it.", "The joined cell is the search's own, and wasn't started again from the lower bare slabs, so it may not be the lowest. A lower one would have a higher work, and could have another line-up and dipole.", "The comparison with measurements had each search's own bare slabs and joined cell, so it doesn't test a work that is found this way.", "The comparison with measurements had no search of the whole zone, and took every spin–orbit shift from r²SCAN, so it doesn't test how the edges of Bi₄Ge₃O₁₂ are found here."], "why_null": "Values of bare_ionisation_energy_eV, bare_electron_affinity_eV, work_of_separation_J_per_m2, interface_dipole_eV and other_endings that aren't known to be sound are left out."}, "run_times": ["structure search with the learned potential PET-MAD and D3 (333 atoms): 1,920 s on 16 vCPUs (AMD EPYC).", "r²SCAN+rVV10 potentials and edges of a bulk crystal in our DFT code, 2 runs (2 to 38 atoms): 6 to 28 s each on 16 vCPUs (AMD EPYC, Intel Xeon).", "HSE06 band edges of a bulk crystal in our DFT code (2 atoms): 7 s on 16 vCPUs (Intel Xeon).", "HSE06 band edges of a bulk crystal in our DFT code (38 atoms): 45 s on 60 vCPUs (AMD EPYC).", "r²SCAN+rVV10 relaxation of a slab in our DFT code, 5 runs (133 to 333 atoms): 211 to 2,453 s each on 16 vCPUs (AMD EPYC).", "r²SCAN+rVV10 single point of a slab in our DFT code, 5 runs (133 to 333 atoms): 55 to 327 s each on 16 vCPUs (AMD EPYC, Intel Xeon).", "r²SCAN+rVV10 single point of the table's slab in our DFT code (200 atoms): 64 s on 16 vCPUs (Intel Xeon).", "r²SCAN+rVV10 relaxation of the film that starts from the table's slab in our DFT code (133 atoms): 485 s on 16 vCPUs (Intel Xeon).", "r²SCAN+rVV10 single point of the film that starts from the table's slab in our DFT code (133 atoms): 85 s on 16 vCPUs (Intel Xeon).", "HSE06 band edges of BP, at listed points and over the zone, in our DFT code (2 atoms): 7 s on 16 vCPUs (AMD EPYC).", "HSE06 band edges of Bi₄Ge₃O₁₂, at listed points and over the zone, in our DFT code (38 atoms): 43 s on 16 vCPUs (AMD EPYC).", "HSE06 band edges of Bi₄Ge₃O₁₂ over the zone, without and with spin–orbit coupling, each started from r²SCAN, in our DFT code (38 atoms): 4,048 s on 16 vCPUs (Intel Xeon)."]}